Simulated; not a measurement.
{"material": "P4/nmm ZrSiSe(001) on F-43m CdS(100)", "family": "metals on semiconductors and insulators", "design": {"substrate": "CdS F-43m", "film": "ZrSiSe", "fit": 1}, "method": "One abrupt interface between two stoichiometric slabs in vacuum, at 0 K, with the film strained to the substrate. Indices are on the axes of each space group's standard setting. Each crystal was relaxed beforehand in r²SCAN+rVV10 in VASP. The learned potential PET-MAD ranked its faces and endings, and with D3 chose the arrangement, and but for magnetic metals and some other magnets set the film's thinning and inner displacements and each slab's far face, which DFT holds as they are. r²SCAN+rVV10 in our DFT code (PAW, 480 eV, dipole correction) relaxed up to 6 Å on each side of the interface, and the same atoms of each slab alone, for up to three pairs of endings. The values are those of the pair with the highest work of separation less the cost of its two cuts, which is the potential's less what the bare slabs gain in DFT. Band edges are those of the unstrained bulk crystals in HSE06, plus any spin–orbit shift from r²SCAN in VASP, lined up by the atoms' potentials in each slab's middle, and followed to the interface along any field there.", "check_against_measurements": {"summary": "The barriers were compared with published measurements on 249 pairs, whatever face was measured and with a pair's two barriers related by its measured gap, and were 0.45 eV off for electrons and 0.53 for holes (root mean square), with the largest misses on wide gaps. Their differences between two substrates under one metal beat predicting none, though for electrons only narrowly without the gaps of over 5 eV, but those between two metals on one substrate didn't: they were 0.44 eV off against 0.38, though 70% of those measured at 0.2 eV or more had the right sign. The works were compared with those of 62 pairs, mostly from liquid drops on ceramics or glass and then raised by 28% (the median by which the solid metals' calculated surface energies exceed their liquids' measured surface tensions), and were 0.76 J/m² too high on average, most of all on nitrides, SiC and diamond, and their differences were worse than predicting none (1.04 against 0.54 J/m²). The dipole is unchecked. Where two metals' barriers were calculated to differ by 0.65 eV or more, the measured difference was typically a third of that, so a ranking of metals is the calculation's, and may not hold in real contacts. The 25 electron barriers that were calculated at 0.6 eV or less, with 1.5 eV or more for holes, were 0.5 eV too low on average. About a fifth of the library was added after this comparison: most of its magnets, ordered alloys and semimetals, every crystal of over 24 atoms, and those with Pr, Nd or a noble gas. Eleven electron barriers with those metals, seven of them Cr's, were then 0.77 eV off, or 0.43 without Cr on BN, which was 2.2 eV too low. Three more were stopped unfinished.", "properties": {"electron barrier": {"bar": "missed, with an error in a change of substrate of 0.63 eV, against a bar of 0.40 and 1.31 for predicting no change", "least_change_taken_as_resolved": "0.65 eV"}, "hole barrier": {"bar": "missed, with an error in a change of substrate of 0.80 eV, against a bar of 0.40 and 1.71 for predicting no change", "least_change_taken_as_resolved": "0.8 eV"}}, "failed": {"a barrier's change between two metals on one substrate": "an error of 0.44 eV, against a bar of 0.40 and 0.38 for predicting no change", "work of separation": "an error in a change of 1.04 J/m², against a bar of 0.45 and 0.54 for predicting no change"}}, "known_limit": "Against measurements of liquid metals on crystals with a gap, this method's works of separation did worse than predicting no change. They are those of ideal, clean faces, and can be many times the measured ones, above all on diamond, SiC and nitrides. Our DFT code often warns that a k-mesh, which is shifted off Γ, lacks the crystal's symmetry. For 107 bulk crystals with that warning, the HSE06 gaps were within 0.1 eV of VASP's. Its effect on the slabs is untested.", "warnings": ["Nothing tests how far the two crystals would react in time, or whether this interface could be grown. Other faces, endings or oxygen contents can give very different values."], "caution": "Some of these results are doubtful; see the notes after them.", "substrate": {"formula": "CdS", "space_group": "F-43m", "lattice_lengths_A": [5.862, 5.862, 5.862], "face": "(100)", "cells_in_the_ending": 2, "outer_planes_before_relaxing": "Cd, S₂ at 1.5 Å, Cd₂ at 2.9 Å", "on_the_relaxed_bare_face": "each element's outermost atom lies at a depth of 0.0 Å for Cd and 0.2 Å for S", "hse06_gap_eV": 2.11, "r2scan_rvv10_gap_without_spin_orbit_coupling_eV": 1.5, "spin_orbit_coupling_included": true, "bare_ionisation_energy_eV": 6.21, "bare_electron_affinity_eV": 4.1}, "film": {"formula": "ZrSiSe", "space_group": "P4/nmm", "lattice_lengths_A": [3.61, 3.61, 8.538], "face": "(001)", "cells_in_the_ending": 1, "outer_planes_before_relaxing": "Se, Zr at 1.0 Å", "on_the_relaxed_bare_face": "each element's outermost atom lies at a depth of 0.0 Å for Se, 1.1 Å for Zr and 3.2 Å for Si", "note": "The lattice lengths are the unstrained crystal's, and the bare levels the strained film's.", "bare_work_function_eV": 4.99}, "fit": "5 cells of ZrSiSe(001) on 4 of CdS(100), with [2-10] along [01-1], in 68.7 Å² and 124 atoms; the film is strained by +2.7% and +2.7% in the plane and −2.9% along its normal", "values": {"electron_barrier_eV": 1.32, "hole_barrier_eV": 0.79, "work_of_separation_J_per_m2": 0.32, "shortest_distance_across_A": 2.99, "interface_dipole_eV": -0.43}, "standard_errors": {}, "definitions": {"electron_barrier_eV": "The substrate's conduction edge less the Fermi level.", "hole_barrier_eV": "The Fermi level less the substrate's valence edge.", "work_of_separation_J_per_m2": "The energy to part the interface into two relaxed slabs, with the film still strained.", "shortest_distance_across_A": "The shortest distance between an atom of the substrate and one of the film.", "interface_dipole_eV": "How far joining raises the film's levels against the substrate's, from where a common vacuum level puts them."}, "search": ["the learned potential PET-MAD, with D3's dispersion, relaxed 32 placings of 2 pairs of endings, and has a work of separation of 0.35 J/m² for this one", "CdS(100) is made neutral by a partly filled outer plane, and ends, before relaxing and in 2 cells of its face, in Cd, S₂ at 1.5 Å, Cd₂ at 2.9 Å", "ZrSiSe ends, before relaxing and in one cell of its face, in Se, Zr at 1.0 Å"], "other_endings": ["in the same DFT with CdS ending in S, Cd₂ at 1.5 Å, S₂ at 2.9 Å, which ranks 0.15 J/m² behind: electron barrier 0.48 eV, hole barrier 1.63 eV, dipole +0.48 eV and work of separation 0.47 J/m², with a bare ionisation energy of 6.14 eV for CdS and Zr–S nearest across (its joined cell's furthest atom, of S, moved 1.61 Å; less sure, for a rearranged joined cell and a rearranged bare slab)"], "bonding": "shortest distance across 2.99 Å (Se–Cd, the film's atom first); contacts within 1.17 times their covalent radii and 0.7 Å of both atoms' shortest: Se–Cd 2.9 per nm² at 2.99–3.01 Å", "structure": {"cell_A": [[0.0, 8.29, 0.0], [-8.29, 0.0, 0.0], [0.0, 0.0, 51.84]], "symbols": "Cd S S Cd Cd S S Cd Cd S S Cd Cd S S Cd Cd S S Cd Cd S S Cd Cd S S Cd Cd S S Cd Cd S S Cd Cd S S Cd Cd S S Cd Cd S S Cd Cd S S Cd Cd S S Cd Cd S S Cd Cd S S Cd Se Zr Si Si Zr Se Se Zr Si Si Zr Se Se Zr Si Si Zr Se Se Zr Si Si Zr Se Se Zr Si Si Zr Se Se Zr Si Si Zr Se Se Zr Si Si Zr Se Se Zr Si Si Zr Se Se Zr Si Si Zr Se Se Zr Si Si Zr Se", "substrate_atoms": 64, "positions_from_the_learned_potential_A": [[-4.14, 4.14, 6.6], [-6.47, 4.14, 6.81], [-1.82, 4.14, 6.8], [-6.22, 2.07, 8.29], [-2.07, 2.07, 8.3], [-8.29, 2.06, 9.78], [-0.0, 6.23, 9.78], [-0.0, 0.0, 11.23], [-0.0, 4.15, 11.23], [-6.22, 4.15, 12.69], [-2.07, 4.15, 12.69], [-2.07, 6.22, 14.16], [-2.07, 2.07, 14.16], [-0.0, 2.07, 15.62], [-0.0, 6.22, 15.62], [-4.15, 4.15, 17.09], [0.0, 4.15, 17.09], [-6.22, 4.15, 18.56], [-2.07, 4.15, 18.56], [-6.22, 2.07, 20.02], [-2.07, 2.07, 20.02], [-0.0, 2.07, 21.49], [-0.0, 6.22, 21.49], [-4.15, 4.15, 22.95], [0.0, 4.15, 22.95], [-6.23, 4.12, 24.39], [-2.06, 4.14, 24.41], [-2.05, 6.23, 25.87], [-2.09, 2.09, 25.95], [-0.0, 1.76, 27.4], [-8.24, 6.39, 27.3], [-8.14, 4.09, 27.82], [-8.29, 8.28, 6.6], [-2.32, 8.29, 6.81], [-5.96, 8.29, 6.8], [-2.07, 6.21, 8.29], [-6.22, 6.22, 8.3], [-4.14, 6.21, 9.78], [-4.15, 2.08, 9.78], [-4.15, 4.15, 11.23], [-4.15, 0.0, 11.23], [-2.07, 0.0, 12.69], [-6.22, 0.0, 12.69], [-6.22, 2.07, 14.16], [-6.22, 6.22, 14.16], [-4.15, 6.22, 15.62], [-4.15, 2.07, 15.62], [0.0, 0.0, 17.09], [-4.15, 0.0, 17.09], [-2.07, 0.0, 18.56], [-6.22, 0.0, 18.56], [-2.07, 6.22, 20.02], [-6.22, 6.22, 20.02], [-4.15, 6.22, 21.49], [-4.15, 2.07, 21.49], [0.0, 0.0, 22.95], [-4.15, 0.0, 22.95], [-2.08, 0.04, 24.41], [-6.21, 0.02, 24.39], [-6.24, 2.06, 25.89], [-6.19, 6.21, 25.82], [-4.14, 6.08, 27.31], [-4.19, 2.41, 27.39], [-4.31, 0.09, 27.84], [-7.93, 1.24, 45.24], [-7.1, 3.72, 44.17], [-0.47, 2.89, 42.03], [-6.27, 2.07, 42.03], [-7.93, 1.24, 39.9], [-7.1, 3.72, 38.92], [-7.92, 1.24, 36.86], [-7.1, 3.72, 35.89], [-0.46, 2.89, 33.75], [-6.27, 2.07, 33.73], [-7.95, 1.23, 31.61], [-7.1, 3.75, 30.55], [-4.61, 2.9, 45.24], [-3.78, 5.38, 44.17], [-5.44, 4.55, 42.03], [-2.96, 3.72, 42.03], [-4.61, 2.89, 39.9], [-3.78, 5.38, 38.92], [-4.61, 2.89, 36.86], [-3.78, 5.38, 35.89], [-5.44, 4.55, 33.75], [-2.96, 3.72, 33.76], [-4.58, 2.9, 31.61], [-3.77, 5.38, 30.61], [-6.27, 6.21, 45.24], [-5.44, 0.41, 44.17], [-7.1, 7.87, 42.03], [-4.61, 7.04, 42.03], [-6.27, 6.21, 39.9], [-5.44, 0.41, 38.92], [-6.27, 6.21, 36.86], [-5.44, 0.41, 35.89], [-7.1, 7.87, 33.75], [-4.61, 7.04, 33.76], [-6.27, 6.21, 31.63], [-5.43, 0.38, 30.55], [-2.95, 7.87, 45.24], [-2.13, 2.07, 44.17], [-3.78, 1.24, 42.03], [-1.3, 0.41, 42.03], [-2.95, 7.87, 39.9], [-2.12, 2.06, 38.92], [-2.95, 7.87, 36.86], [-2.12, 2.07, 35.89], [-3.78, 1.24, 33.75], [-1.29, 0.41, 33.76], [-2.93, 7.86, 31.65], [-2.12, 2.06, 30.56], [-1.3, 4.55, 45.24], [-0.47, 7.04, 44.17], [-2.13, 6.21, 42.03], [-7.93, 5.38, 42.03], [-1.29, 4.55, 39.9], [-0.47, 7.04, 38.92], [-1.29, 4.55, 36.86], [-0.46, 7.04, 35.89], [-2.12, 6.21, 33.77], [-7.93, 5.38, 33.76], [-1.31, 4.56, 31.65], [-0.48, 7.05, 30.6]], "relaxed_positions_A": [[-4.14, 4.14, 6.6], [-6.47, 4.14, 6.81], [-1.82, 4.14, 6.8], [-6.22, 2.07, 8.29], [-2.07, 2.07, 8.3], [-8.29, 2.06, 9.78], [-0.0, 6.23, 9.78], [0.0, 0.0, 11.23], [0.0, 4.15, 11.23], [-6.22, 4.15, 12.69], [-2.07, 4.15, 12.69], [-2.07, 6.22, 14.16], [-2.07, 2.07, 14.16], [0.0, 2.07, 15.62], [0.0, 6.22, 15.62], [-4.15, 4.15, 17.09], [0.0, 4.15, 17.09], [-6.22, 4.15, 18.56], [-2.07, 4.15, 18.56], [-6.22, 2.07, 20.02], [-2.07, 2.07, 20.02], [0.0, 2.07, 21.49], [0.0, 6.22, 21.49], [-4.15, 4.15, 22.95], [0.0, 4.15, 22.95], [-6.23, 4.12, 24.4], [-2.06, 4.13, 24.42], [-2.06, 6.23, 25.86], [-2.09, 2.09, 25.94], [0.0, 1.74, 27.41], [-8.25, 6.4, 27.31], [-8.14, 4.08, 27.77], [-8.29, 8.28, 6.6], [-2.32, 8.29, 6.81], [-5.96, 8.29, 6.8], [-2.07, 6.21, 8.29], [-6.22, 6.22, 8.3], [-4.14, 6.21, 9.78], [-4.15, 2.08, 9.78], [-4.15, 4.15, 11.23], [-4.15, 0.0, 11.23], [-2.07, 0.0, 12.69], [-6.22, 0.0, 12.69], [-6.22, 2.07, 14.16], [-6.22, 6.22, 14.16], [-4.15, 6.22, 15.62], [-4.15, 2.07, 15.62], [0.0, 0.0, 17.09], [-4.15, 0.0, 17.09], [-2.07, 0.0, 18.56], [-6.22, 0.0, 18.56], [-2.07, 6.22, 20.02], [-6.22, 6.22, 20.02], [-4.15, 6.22, 21.49], [-4.15, 2.07, 21.49], [0.0, 0.0, 22.95], [-4.15, 0.0, 22.95], [-2.08, 0.04, 24.42], [-6.21, 0.02, 24.4], [-6.24, 2.07, 25.89], [-6.2, 6.21, 25.8], [-4.15, 6.06, 27.31], [-4.19, 2.42, 27.41], [-4.31, 0.08, 27.78], [-7.93, 1.24, 45.26], [-7.1, 3.72, 44.19], [-0.47, 2.89, 42.06], [-6.27, 2.07, 42.06], [-7.93, 1.24, 39.92], [-7.1, 3.72, 38.95], [-7.93, 1.24, 36.89], [-7.1, 3.72, 35.91], [-0.46, 2.89, 33.77], [-6.27, 2.07, 33.75], [-7.94, 1.23, 31.63], [-7.1, 3.76, 30.55], [-4.61, 2.9, 45.26], [-3.78, 5.38, 44.19], [-5.44, 4.55, 42.06], [-2.96, 3.72, 42.06], [-4.61, 2.89, 39.92], [-3.78, 5.38, 38.95], [-4.61, 2.89, 36.89], [-3.78, 5.38, 35.91], [-5.44, 4.55, 33.77], [-2.96, 3.72, 33.77], [-4.59, 2.9, 31.63], [-3.76, 5.37, 30.61], [-6.27, 6.21, 45.26], [-5.44, 0.41, 44.19], [-7.1, 7.87, 42.06], [-4.61, 7.04, 42.06], [-6.27, 6.21, 39.92], [-5.44, 0.41, 38.95], [-6.27, 6.21, 36.89], [-5.44, 0.41, 35.91], [-7.1, 7.87, 33.77], [-4.61, 7.04, 33.77], [-6.27, 6.21, 31.65], [-5.43, 0.38, 30.55], [-2.96, 7.87, 45.26], [-2.13, 2.07, 44.19], [-3.78, 1.24, 42.06], [-1.3, 0.41, 42.06], [-2.95, 7.87, 39.92], [-2.12, 2.06, 38.95], [-2.95, 7.87, 36.89], [-2.12, 2.07, 35.91], [-3.78, 1.24, 33.77], [-1.29, 0.41, 33.77], [-2.94, 7.86, 31.67], [-2.12, 2.07, 30.57], [-1.3, 4.55, 45.26], [-0.47, 7.04, 44.19], [-2.13, 6.21, 42.06], [-7.93, 5.38, 42.06], [-1.29, 4.55, 39.92], [-0.47, 7.04, 38.95], [-1.29, 4.55, 36.89], [-0.46, 7.04, 35.91], [-2.12, 6.21, 33.78], [-7.92, 5.38, 33.77], [-1.31, 4.56, 31.67], [-0.49, 7.05, 30.61]], "largest_force_eV_per_A": 0.034}, "notes_on_the_results": {"warnings": ["CdS's bare levels, and so the dipole, are those of its partly filled plane, and may be far from a real surface's. So may the line-up, where the crystals hardly bond.", "ZrSiSe has few states at its Fermi level, which its faces, strain or doping can therefore move, and it's calculated without spin–orbit coupling.", "Alone, the slab of CdS has rearranged, moving an atom of Cd by 1.2 Å, much as in the joined cell. Its bare levels are that slab's, and the work is measured against it."]}, "run_times": ["structure search with the learned potential PET-MAD and D3 (124 atoms): 214 s on 16 vCPUs (AMD EPYC).", "r²SCAN+rVV10 potentials and edges of a bulk crystal in our DFT code (2 atoms): 13 s on 16 vCPUs (Intel Xeon).", "HSE06 band edges of a bulk crystal in our DFT code (2 atoms): 7 s on 16 vCPUs (Intel Xeon).", "r²SCAN+rVV10 relaxation of a slab in our DFT code, 5 runs (60 to 124 atoms): 74 to 233 s each on 16 vCPUs (Intel Xeon).", "r²SCAN+rVV10 single point of a slab in our DFT code, 2 runs (124 atoms): 316 to 583 s each on 60 vCPUs (AMD EPYC, Intel Xeon).", "r²SCAN+rVV10 single point of a slab in our DFT code, 3 runs (60 to 64 atoms): 122 to 528 s each on 16 vCPUs (Intel Xeon)."]}